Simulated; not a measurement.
{"material": "Ibam SiSe₂(110) on C2/m Sb₂AsS₂(20-1)", "family": "junctions of semiconductors and insulators", "design": {"substrate": "Sb2AsS2", "film": "SiSe2", "fit": 1}, "method": "One abrupt interface between two stoichiometric slabs in vacuum, at 0 K, with the film strained to the substrate. Indices are on the axes of each space group's standard setting. Each crystal was relaxed beforehand in r²SCAN+rVV10 in VASP. The learned potential PET-MAD ranked its faces and endings, and with D3 chose the arrangement, and but for magnetic metals and some other magnets set the film's thinning and inner displacements and each slab's far face, which DFT holds as they are. r²SCAN+rVV10 in our DFT code (PAW, 480 eV, dipole correction) relaxed up to 6 Å on each side of the interface, and the same atoms of each slab alone, for up to three pairs of endings. The values are those of the pair with the highest work of separation less the cost of its two cuts, which is the potential's less what the bare slabs gain in DFT. Band edges are those of the unstrained bulk crystals in HSE06, plus any spin–orbit shift from r²SCAN in VASP, lined up by the atoms' potentials in each slab's middle, and followed to the interface along any field there.", "check_against_measurements": {"summary": "The valence offsets were compared with published measurements on 103 pairs, whatever face was measured, and the conduction offsets on 40, many of them derived from measured gaps. They were 0.91 and 0.93 eV off (root mean square). Half of the valence offsets were within 0.38 eV, but 19 missed by over 1 eV, and the worst by 3.9 eV. Sorted afterwards, those with a face that is said to be made neutral by a partly filled plane, or with a warning of a field, did no better than predicting no change, and those with a gap of over 6 eV were about 1.2 eV off. The work and the dipole are unchecked. About a fifth of the library was added after this comparison: most of its magnets, ordered alloys and semimetals, every crystal of over 24 atoms, and those with Pr, Nd or a noble gas.", "properties": {"valence offset": {"bar": "missed, with a mean error in a change of 0.92 eV, against a bar of 0.35 and 1.76 for predicting no change", "least_change_taken_as_resolved": "0.95 eV"}, "conduction offset": {"bar": "missed, with a mean error in a change of 0.70 eV, against a bar of 0.35 and 1.42 for predicting no change", "least_change_taken_as_resolved": "0.95 eV"}}}, "known_limit": "Our DFT code often warns that a k-mesh, which is shifted off Γ, lacks the crystal's symmetry. For 107 bulk crystals with that warning, the HSE06 gaps were within 0.1 eV of VASP's. Its effect on the slabs is untested.", "warnings": ["Nothing tests how far the two crystals would react in time, or whether this interface could be grown. Other faces, endings or oxygen contents can give very different values."], "substrate": {"formula": "Sb2AsS2", "space_group": "C2/m", "lattice_lengths_A": [10.871, 3.943, 12.561], "face": "(20-1)", "cells_in_the_ending": 1, "outer_planes_before_relaxing": "Sb₂AsS, S at 0.5 Å, SbAsS₂ at 2.6 Å, Sb at 2.9 Å", "on_the_relaxed_bare_face": "each element's outermost atom lies at a depth of 0.0 Å for Sb, 0.2 Å for S and 0.2 Å for As", "hse06_gap_eV": 0.61, "r2scan_rvv10_gap_without_spin_orbit_coupling_eV": 0.35, "spin_orbit_coupling_included": true, "bare_ionisation_energy_eV": 4.52, "bare_electron_affinity_eV": 3.92}, "film": {"formula": "SiSe2", "space_group": "Ibam", "lattice_lengths_A": [6.008, 9.642, 5.851], "face": "(110)", "cells_in_the_ending": 1, "outer_planes_before_relaxing": "Se, Se at 1.3 Å, Si₂ at 1.7 Å, Se at 2.2 Å", "on_the_relaxed_bare_face": "each element's outermost atom lies at a depth of 0.0 Å for Se and 1.7 Å for Si", "note": "The lattice lengths are the unstrained crystal's, and the bare levels the strained film's.", "hse06_gap_eV": 2.66, "r2scan_rvv10_gap_without_spin_orbit_coupling_eV": 2.04, "spin_orbit_coupling_included": true, "bare_ionisation_energy_eV": 6.21, "bare_electron_affinity_eV": 3.55}, "fit": "4 cells of SiSe₂(110) on 3 of Sb₂AsS₂(20-1), with [001] along [010], in 135.3 Å² and 246 atoms; the film is strained by +1.1% and +0.7% in the plane and +0.1% along its normal", "values": {"valence_offset_eV": -1.7, "conduction_offset_eV": 0.35, "work_of_separation_J_per_m2": 0.22, "shortest_distance_across_A": 3.14, "interface_dipole_eV": -0.02, "alignment": "straddling (type I), with the lower conduction edge in Sb₂AsS₂ and the higher valence edge in Sb₂AsS₂"}, "standard_errors": {}, "definitions": {"valence_offset_eV": "The film's valence edge less the substrate's.", "conduction_offset_eV": "The film's conduction edge less the substrate's.", "work_of_separation_J_per_m2": "The energy to part the interface into two relaxed slabs, with the film still strained.", "shortest_distance_across_A": "The shortest distance between an atom of the substrate and one of the film.", "interface_dipole_eV": "How far joining raises the film's levels against the substrate's, from where a common vacuum level puts them."}, "search": ["the learned potential PET-MAD, with D3's dispersion, relaxed 32 placings, and has a work of separation of 0.25 J/m² for this one", "Sb₂AsS₂ ends, before relaxing and in one cell of its face, in Sb₂AsS, S at 0.5 Å, SbAsS₂ at 2.6 Å, Sb at 2.9 Å", "SiSe₂ ends, before relaxing and in one cell of its face, in Se, Se at 1.3 Å, Si₂ at 1.7 Å, Se at 2.2 Å"], "other_endings": [], "bonding": "shortest distance across 3.14 Å (Se–S, the film's atom first); contacts within 1.17 times their covalent radii and 0.7 Å of both atoms' shortest: none", "structure": {"cell_A": [[-11.83, 0.0, 0.0], [-5.915, -11.437, 0.0], [0.0, 0.0, 60.48]], "symbols": "Sb S As Sb S S Sb As S Sb Sb S As Sb S S Sb As S Sb Sb S As Sb S S Sb As S Sb Sb S As Sb S S Sb As S Sb Sb S As Sb S S Sb As S Sb Sb S As Sb S S Sb As S Sb Sb S As Sb S S Sb As S Sb Sb S As Sb S S Sb As S Sb Sb S As Sb S S Sb As S Sb Sb S As Sb S S Sb As S Sb Sb S As Sb S S Sb As S Sb Sb S As Sb S S Sb As S Sb Sb S As Sb S S Sb As S Sb Sb S As Sb S S Sb As S Sb Sb S As Sb S S Sb As S Sb Se Se Si Si Se Se Se Se Si Si Se Se Se Se Si Si Se Se Se Se Si Si Se Se Se Se Si Si Se Se Se Se Si Si Se Se Se Se Si Si Se Se Se Se Si Si Se Se Se Se Si Si Se Se Se Se Si Si Se Se Se Se Si Si Se Se Se Se Si Si Se Se Se Se Si Si Se Se Se Se Si Si Se Se Se Se Si Si Se Se Se Se Si Si Se Se", "substrate_atoms": 150, "positions_from_the_learned_potential_A": [[-11.84, -8.2, 7.24], [-13.8, -11.09, 7.42], [-13.81, -6.39, 7.44], [-1.97, -1.64, 7.44], [-11.83, -3.49, 7.68], [-11.83, -8.93, 9.59], [-13.8, -10.78, 9.83], [-13.81, -6.03, 9.83], [-1.97, -1.34, 9.86], [-11.84, -4.21, 10.06], [-13.8, -8.1, 12.61], [-11.83, -11.0, 12.85], [-11.83, -6.28, 12.86], [-11.83, -1.57, 12.87], [-1.97, -3.41, 13.13], [-13.8, -8.81, 15.01], [-11.83, -10.66, 15.27], [-11.83, -5.95, 15.28], [-11.83, -1.23, 15.29], [-13.8, -4.12, 15.53], [-11.83, -7.99, 18.05], [-13.8, -10.88, 18.29], [-13.8, -6.17, 18.3], [-1.97, -1.45, 18.31], [-11.83, -3.3, 18.57], [-11.83, -8.7, 20.45], [-13.8, -10.55, 20.71], [-13.8, -5.83, 20.71], [-1.97, -1.12, 20.73], [-11.83, -4.01, 20.96], [-13.8, -7.88, 23.48], [-11.83, -10.77, 23.72], [-11.83, -6.05, 23.73], [-11.83, -1.34, 23.74], [-1.97, -3.19, 24.0], [-13.8, -8.59, 25.88], [-11.83, -10.43, 26.14], [-11.83, -5.72, 26.15], [-11.83, -1.0, 26.16], [-13.8, -3.9, 26.4], [-11.83, -7.79, 28.95], [-13.8, -10.66, 29.16], [-13.8, -5.97, 29.21], [-1.96, -1.2, 29.12], [-11.83, -3.07, 29.42], [-11.82, -8.51, 31.32], [-13.8, -10.36, 31.6], [-13.8, -5.62, 31.62], [-1.96, -0.9, 31.51], [-11.83, -3.79, 31.79], [-7.89, -8.2, 7.24], [-9.86, -11.09, 7.42], [-9.86, -6.39, 7.44], [-9.86, -1.64, 7.44], [-7.89, -3.49, 7.68], [-7.89, -8.93, 9.59], [-9.86, -10.78, 9.83], [-9.86, -6.03, 9.83], [-9.86, -1.34, 9.86], [-7.89, -4.21, 10.06], [-9.86, -8.1, 12.61], [-7.89, -11.0, 12.85], [-7.89, -6.28, 12.86], [-7.89, -1.57, 12.87], [-9.86, -3.41, 13.13], [-9.86, -8.81, 15.01], [-7.89, -10.66, 15.27], [-7.89, -5.95, 15.28], [-7.89, -1.23, 15.29], [-9.86, -4.12, 15.53], [-7.89, -7.99, 18.05], [-9.86, -10.88, 18.29], [-9.86, -6.17, 18.3], [-9.86, -1.45, 18.31], [-7.89, -3.3, 18.57], [-7.89, -8.7, 20.45], [-9.86, -10.55, 20.71], [-9.86, -5.83, 20.71], [-9.86, -1.12, 20.73], [-7.89, -4.01, 20.96], [-9.86, -7.88, 23.48], [-7.89, -10.77, 23.72], [-7.89, -6.05, 23.73], [-7.89, -1.34, 23.74], [-9.86, -3.19, 24.0], [-9.86, -8.59, 25.88], [-7.89, -10.43, 26.14], [-7.89, -5.72, 26.15], [-7.89, -1.0, 26.16], [-9.86, -3.9, 26.4], [-7.89, -7.79, 28.95], [-9.85, -10.64, 29.16], [-9.85, -5.97, 29.14], [-9.84, -1.21, 29.19], [-7.88, -3.06, 29.37], [-7.88, -8.49, 31.35], [-9.85, -10.35, 31.59], [-9.85, -5.6, 31.53], [-9.84, -0.9, 31.61], [-7.89, -3.78, 31.73], [-15.78, -8.2, 7.24], [-5.92, -11.09, 7.42], [-5.92, -6.39, 7.44], [-5.91, -1.64, 7.44], [-3.94, -3.49, 7.68], [-15.77, -8.93, 9.59], [-5.92, -10.78, 9.83], [-5.92, -6.03, 9.83], [-5.91, -1.34, 9.86], [-3.95, -4.21, 10.06], [-5.92, -8.1, 12.61], [-15.77, -11.0, 12.85], [-3.94, -6.28, 12.86], [-3.94, -1.57, 12.87], [-5.92, -3.41, 13.13], [-5.92, -8.81, 15.01], [-15.77, -10.66, 15.27], [-3.94, -5.95, 15.28], [-3.94, -1.23, 15.29], [-5.92, -4.12, 15.53], [-15.77, -7.99, 18.05], [-5.92, -10.88, 18.29], [-5.92, -6.17, 18.3], [-5.92, -1.45, 18.31], [-3.94, -3.3, 18.57], [-15.77, -8.7, 20.45], [-5.92, -10.55, 20.71], [-5.92, -5.83, 20.71], [-5.92, -1.12, 20.73], [-3.94, -4.01, 20.96], [-5.92, -7.88, 23.48], [-15.77, -10.77, 23.72], [-3.94, -6.05, 23.73], [-3.94, -1.34, 23.74], [-5.92, -3.19, 24.0], [-5.92, -8.59, 25.88], [-15.77, -10.43, 26.14], [-3.94, -5.72, 26.15], [-3.94, -1.0, 26.16], [-5.92, -3.9, 26.4], [-15.77, -7.79, 28.94], [-5.91, -10.65, 29.16], [-5.92, -5.97, 29.15], [-5.89, -1.2, 29.17], [-3.93, -3.07, 29.43], [-15.78, -8.51, 31.32], [-5.92, -10.35, 31.6], [-5.92, -5.6, 31.54], [-5.91, -0.9, 31.59], [-3.95, -3.79, 31.79], [-7.73, -10.3, 53.24], [-4.77, -0.86, 51.92], [-6.25, -10.6, 51.52], [-9.21, -10.59, 51.53], [-10.69, -8.89, 51.17], [-7.73, -10.89, 49.81], [-7.72, -7.06, 48.13], [-10.67, -9.09, 46.87], [-12.15, -7.4, 46.41], [-9.2, -7.4, 46.41], [-7.72, -11.43, 45.96], [-7.72, -7.74, 44.7], [-10.67, -9.58, 43.02], [-1.8, -0.17, 41.76], [-9.2, -9.92, 41.31], [-6.24, -9.92, 41.31], [-7.72, -8.23, 40.85], [-10.68, -10.26, 39.6], [-1.82, -0.65, 38.0], [-7.73, -8.45, 36.42], [-9.23, -6.75, 36.1], [-12.18, -6.74, 36.23], [-10.67, -10.73, 35.81], [-10.78, -7.1, 34.47], [-10.69, -4.58, 53.24], [-13.65, -6.57, 51.92], [-9.21, -4.88, 51.52], [-12.17, -4.87, 51.53], [-1.82, -3.17, 51.17], [-10.69, -5.17, 49.81], [-10.67, -1.34, 48.13], [-1.8, -3.37, 46.87], [-3.28, -1.68, 46.41], [-12.15, -1.68, 46.41], [-10.68, -5.71, 45.96], [-10.68, -2.02, 44.7], [-13.63, -3.86, 43.02], [-10.67, -5.89, 41.76], [-12.15, -4.2, 41.31], [-9.2, -4.2, 41.31], [-10.68, -2.51, 40.85], [-13.63, -4.54, 39.6], [-10.63, -6.4, 37.88], [-10.67, -2.69, 36.62], [-12.17, -1.0, 36.29], [-3.3, -1.0, 36.29], [-13.65, -5.04, 35.8], [-1.82, -1.4, 34.61], [-13.64, -10.3, 53.24], [-10.69, -0.86, 51.92], [-12.17, -10.6, 51.52], [-15.12, -10.59, 51.53], [-4.77, -8.89, 51.17], [-13.65, -10.89, 49.81], [-13.63, -7.06, 48.13], [-4.76, -9.09, 46.87], [-6.24, -7.4, 46.41], [-15.11, -7.4, 46.41], [-13.63, -11.43, 45.96], [-13.63, -7.74, 44.7], [-16.59, -9.58, 43.02], [-7.72, -0.17, 41.76], [-15.11, -9.92, 41.31], [-12.15, -9.92, 41.31], [-13.63, -8.23, 40.85], [-16.59, -10.26, 39.6], [-7.74, -0.63, 37.97], [-13.67, -8.42, 36.66], [-15.14, -6.72, 36.23], [-6.26, -6.73, 36.1], [-16.64, -10.73, 35.8], [-4.71, -7.04, 34.45], [-4.77, -4.58, 53.24], [-7.73, -6.57, 51.92], [-3.3, -4.88, 51.52], [-6.25, -4.87, 51.53], [-7.73, -3.17, 51.17], [-4.77, -5.17, 49.81], [-4.76, -1.34, 48.13], [-7.72, -3.37, 46.87], [-9.2, -1.68, 46.41], [-6.24, -1.68, 46.41], [-4.76, -5.71, 45.96], [-4.76, -2.02, 44.7], [-7.72, -3.86, 43.02], [-4.76, -5.89, 41.76], [-6.24, -4.2, 41.31], [-3.28, -4.2, 41.31], [-4.76, -2.51, 40.85], [-7.72, -4.54, 39.6], [-4.85, -6.38, 37.87], [-4.81, -2.68, 36.63], [-6.26, -0.96, 36.25], [-9.22, -0.96, 36.25], [-7.76, -5.06, 35.61], [-7.74, -1.24, 34.54]], "relaxed_positions_A": [[-11.84, -8.2, 7.24], [-13.8, -11.09, 7.42], [-13.81, -6.39, 7.44], [-1.97, -1.64, 7.44], [-11.83, -3.49, 7.68], [-11.83, -8.93, 9.59], [-13.8, -10.78, 9.83], [-13.81, -6.03, 9.83], [-1.97, -1.34, 9.86], [-11.84, -4.21, 10.06], [-13.8, -8.1, 12.61], [-11.83, -11.0, 12.85], [-11.83, -6.28, 12.86], [-11.83, -1.57, 12.87], [-1.97, -3.41, 13.13], [-13.8, -8.81, 15.01], [-11.83, -10.66, 15.27], [-11.83, -5.95, 15.28], [-11.83, -1.23, 15.29], [-13.8, -4.12, 15.53], [-11.83, -7.99, 18.05], [-13.8, -10.88, 18.29], [-13.8, -6.17, 18.3], [-1.97, -1.45, 18.31], [-11.83, -3.3, 18.57], [-11.83, -8.7, 20.45], [-13.8, -10.55, 20.71], [-13.8, -5.83, 20.71], [-1.97, -1.12, 20.73], [-11.83, -4.01, 20.96], [-13.8, -7.88, 23.48], [-11.83, -10.77, 23.72], [-11.83, -6.05, 23.73], [-11.83, -1.34, 23.74], [-1.97, -3.19, 24.0], [-13.8, -8.59, 25.88], [-11.83, -10.43, 26.14], [-11.83, -5.72, 26.15], [-11.83, -1.0, 26.16], [-13.8, -3.9, 26.4], [-11.83, -7.76, 28.93], [-13.8, -10.67, 29.19], [-13.8, -5.94, 29.22], [-1.96, -1.2, 29.12], [-11.83, -3.07, 29.45], [-11.82, -8.49, 31.31], [-13.8, -10.34, 31.6], [-13.8, -5.64, 31.64], [-1.97, -0.89, 31.52], [-11.83, -3.81, 31.81], [-7.89, -8.2, 7.24], [-9.86, -11.09, 7.42], [-9.86, -6.39, 7.44], [-9.86, -1.64, 7.44], [-7.89, -3.49, 7.68], [-7.89, -8.93, 9.59], [-9.86, -10.78, 9.83], [-9.86, -6.03, 9.83], [-9.86, -1.34, 9.86], [-7.89, -4.21, 10.06], [-9.86, -8.1, 12.61], [-7.89, -11.0, 12.85], [-7.89, -6.28, 12.86], [-7.89, -1.57, 12.87], [-9.86, -3.41, 13.13], [-9.86, -8.81, 15.01], [-7.89, -10.66, 15.27], [-7.89, -5.95, 15.28], [-7.89, -1.23, 15.29], [-9.86, -4.12, 15.53], [-7.89, -7.99, 18.05], [-9.86, -10.88, 18.29], [-9.86, -6.17, 18.3], [-9.86, -1.45, 18.31], [-7.89, -3.3, 18.57], [-7.89, -8.7, 20.45], [-9.86, -10.55, 20.71], [-9.86, -5.83, 20.71], [-9.86, -1.12, 20.73], [-7.89, -4.01, 20.96], [-9.86, -7.88, 23.48], [-7.89, -10.77, 23.72], [-7.89, -6.05, 23.73], [-7.89, -1.34, 23.74], [-9.86, -3.19, 24.0], [-9.86, -8.59, 25.88], [-7.89, -10.43, 26.14], [-7.89, -5.72, 26.15], [-7.89, -1.0, 26.16], [-9.86, -3.9, 26.4], [-7.88, -7.77, 28.94], [-9.85, -10.65, 29.18], [-9.85, -5.94, 29.13], [-9.85, -1.2, 29.2], [-7.88, -3.06, 29.4], [-7.89, -8.48, 31.34], [-9.85, -10.33, 31.6], [-9.84, -5.62, 31.54], [-9.85, -0.89, 31.62], [-7.89, -3.8, 31.75], [-15.78, -8.2, 7.24], [-5.92, -11.09, 7.42], [-5.92, -6.39, 7.44], [-5.91, -1.64, 7.44], [-3.94, -3.49, 7.68], [-15.77, -8.93, 9.59], [-5.92, -10.78, 9.83], [-5.92, -6.03, 9.83], [-5.91, -1.34, 9.86], [-3.95, -4.21, 10.06], [-5.92, -8.1, 12.61], [-15.77, -11.0, 12.85], [-3.94, -6.28, 12.86], [-3.94, -1.57, 12.87], [-5.92, -3.41, 13.13], [-5.92, -8.81, 15.01], [-15.77, -10.66, 15.27], [-3.94, -5.95, 15.28], [-3.94, -1.23, 15.29], [-5.92, -4.12, 15.53], [-15.77, -7.99, 18.05], [-5.92, -10.88, 18.29], [-5.92, -6.17, 18.3], [-5.92, -1.45, 18.31], [-3.94, -3.3, 18.57], [-15.77, -8.7, 20.45], [-5.92, -10.55, 20.71], [-5.92, -5.83, 20.71], [-5.92, -1.12, 20.73], [-3.94, -4.01, 20.96], [-5.92, -7.88, 23.48], [-15.77, -10.77, 23.72], [-3.94, -6.05, 23.73], [-3.94, -1.34, 23.74], [-5.92, -3.19, 24.0], [-5.92, -8.59, 25.88], [-15.77, -10.43, 26.14], [-3.94, -5.72, 26.15], [-3.94, -1.0, 26.16], [-5.92, -3.9, 26.4], [-15.76, -7.76, 28.92], [-5.92, -10.65, 29.18], [-5.91, -5.94, 29.15], [-5.9, -1.2, 29.19], [-3.93, -3.07, 29.46], [-15.78, -8.5, 31.31], [-5.92, -10.33, 31.6], [-5.92, -5.62, 31.56], [-5.91, -0.89, 31.61], [-3.94, -3.81, 31.81], [-7.75, -10.29, 53.22], [-4.79, -0.85, 51.9], [-6.27, -10.59, 51.5], [-9.23, -10.59, 51.51], [-10.71, -8.88, 51.15], [-7.75, -10.88, 49.79], [-7.73, -7.06, 48.11], [-10.69, -9.08, 46.85], [-12.17, -7.4, 46.39], [-9.21, -7.39, 46.39], [-7.73, -11.42, 45.94], [-7.73, -7.73, 44.68], [-10.69, -9.58, 43.0], [-1.82, -0.16, 41.74], [-9.21, -9.91, 41.29], [-6.25, -9.91, 41.29], [-7.73, -8.23, 40.83], [-10.69, -10.25, 39.57], [-1.83, -0.65, 38.01], [-7.73, -8.44, 36.46], [-9.23, -6.74, 36.11], [-12.18, -6.75, 36.24], [-10.67, -10.74, 35.79], [-10.77, -7.1, 34.47], [-10.7, -4.58, 53.22], [-13.66, -6.57, 51.9], [-9.23, -4.87, 51.5], [-12.18, -4.87, 51.51], [-1.83, -3.16, 51.15], [-10.71, -5.16, 49.79], [-10.69, -1.34, 48.11], [-1.82, -3.36, 46.85], [-3.3, -1.68, 46.39], [-12.17, -1.67, 46.39], [-10.69, -5.71, 45.94], [-10.69, -2.01, 44.68], [-13.65, -3.86, 43.0], [-10.69, -5.88, 41.74], [-12.17, -4.2, 41.29], [-9.21, -4.19, 41.29], [-10.69, -2.51, 40.83], [-13.65, -4.53, 39.57], [-10.64, -6.4, 37.89], [-10.67, -2.68, 36.66], [-12.18, -1.0, 36.3], [-3.3, -1.0, 36.29], [-13.65, -5.04, 35.81], [-1.82, -1.4, 34.61], [-13.66, -10.29, 53.22], [-10.7, -0.85, 51.9], [-12.18, -10.59, 51.5], [-15.14, -10.59, 51.51], [-4.79, -8.88, 51.15], [-13.66, -10.88, 49.79], [-13.65, -7.06, 48.11], [-4.78, -9.08, 46.85], [-6.26, -7.4, 46.39], [-15.13, -7.39, 46.39], [-13.65, -11.42, 45.94], [-13.65, -7.73, 44.68], [-16.61, -9.58, 43.0], [-7.73, -0.16, 41.74], [-15.13, -9.91, 41.29], [-12.17, -9.91, 41.29], [-13.65, -8.23, 40.83], [-16.61, -10.25, 39.57], [-7.74, -0.64, 37.98], [-13.67, -8.43, 36.67], [-15.14, -6.73, 36.23], [-6.25, -6.72, 36.11], [-16.64, -10.74, 35.79], [-4.71, -7.05, 34.46], [-4.79, -4.58, 53.22], [-7.75, -6.57, 51.9], [-3.31, -4.87, 51.5], [-6.27, -4.87, 51.51], [-7.75, -3.16, 51.15], [-4.79, -5.16, 49.79], [-4.78, -1.34, 48.11], [-7.73, -3.36, 46.85], [-9.21, -1.68, 46.39], [-6.25, -1.67, 46.39], [-4.78, -5.71, 45.94], [-4.78, -2.01, 44.68], [-7.73, -3.86, 43.0], [-4.78, -5.88, 41.74], [-6.26, -4.2, 41.29], [-3.3, -4.19, 41.29], [-4.78, -2.51, 40.83], [-7.73, -4.53, 39.57], [-4.85, -6.39, 37.89], [-4.81, -2.68, 36.66], [-6.26, -0.96, 36.25], [-9.22, -0.96, 36.26], [-7.75, -5.05, 35.64], [-7.74, -1.27, 34.55]], "largest_force_eV_per_A": 0.022}, "run_times": ["structure search with the learned potential PET-MAD and D3 (246 atoms): 455 s on 16 vCPUs (AMD EPYC).", "r²SCAN+rVV10 potentials and edges of a bulk crystal in our DFT code, 2 runs (6 to 10 atoms): 6 to 7 s each on 16 vCPUs (AMD EPYC).", "HSE06 band edges of a bulk crystal in our DFT code, 2 runs (6 to 10 atoms): 11 to 13 s each on 16 vCPUs (AMD EPYC).", "r²SCAN+rVV10 relaxation of a slab in our DFT code, 3 runs (96 to 246 atoms): 139 to 617 s each on 16 vCPUs (AMD EPYC, Intel Xeon).", "r²SCAN+rVV10 single point of a slab in our DFT code, 3 runs (96 to 246 atoms): 57 to 311 s each on 16 vCPUs (AMD EPYC)."]}